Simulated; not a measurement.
{"property": "local vibrational modes of a defect", "host": "monoclinic HfO₂", "formula": "HfO2", "defect": "N on a site of O paired with Y on a site of Hf", "symbol": "N_O–Y_Hf", "charge": "+4", "space_group_of_the_host": "P2_1/c", "series": ["Local modes of N on a site of O paired with another defect, in monoclinic HfO₂", "Local modes of N_O–Y_Hf in monoclinic HfO₂, by charge", "Local modes of N_O–Y_Hf(+4) across hosts"], "method": "Every value is calculated by DFT, and not measured, in the plane-wave PAW program VASP 6.6.1, and is in the meta-GGA r²SCAN unless it's under another method's name. The cell has 96 sites, on the lattice of r²SCAN in our DFT code, with one mean-value k-point, a cutoff of 500 eV and the PAW files Hf_sv_GW, N_GW_new, O_GW_new and Y_sv. Its charge has a uniform background, and its forces no correction for that. Each run began with a rough one in PBEsol, from neutral atoms, whose mismatch in charge can set off a BRMIX warning there. The form and spin that it starts from were the lowest at this charge in HSE06, in a search of many sites, shapes and spins in our DFT code, on an earlier build, in which this charge is stable for some Fermi levels. That leaves out states whose carrier spreads into the host's bands. Such a search misses a lower form in about 4% of cases. r²SCAN relaxed that start, and moved the light atom (N#1) by ±0.02 Å along three axes. The other force constants began as the perfect supercell's in r²SCAN, with guessed springs for new bonds. Those that a local mode needs were then calculated, by further moves along it, until at least 95% of it lay along calculated moves. That analysis is by our own code. To compare methods, the screened hybrid HSE06 and the GGAs PBEsol and RPBE were each set to relax the defect in that cell, and to move it there along the highest of those modes, up to three (only the highest of a degenerate set), allowing for a small change in their shape. All keep that one lattice. Each method's own would change its values. There is no dispersion term, spin–orbit coupling, temperature or zero-point expansion of the lattice.", "lab_check": "For modes of heavier atoms, r²SCAN passed a check against 45 measured lines in semiconductors, with none in an oxide. It found no mode for one. Its harmonic values of the rest were 2.0% off on average and 9% at worst, and its changes between defects in one host were 8% off, with the right sign in 269 of the 270 that were over 3%. HSE06 was about 2% off, and PBEsol and RPBE 3 to 4% too low. Over both H and heavier atoms, 45 isotope shifts were 4.6% off. Most of the measured lines were read in abstracts, reviews and tables, and no mode in a gap of the host's bands was among them.", "known_error": "In 95 defects in oxides, nitrides and other crystals with wide gaps, a cell of about twice this size changed local modes by 0.5% on average and 2.6% at most, but for one that relaxed otherwise. A 2×2×2 k-mesh changed those of about 120 defects by 0.2% on average and 3% at most. Harder PAW files at 950 eV changed 115 defects' modes by 0.5% on average and 7% at most. Moving every atom changed three defects' by at most 0.2%. A mode near a band's edge can count as local in one cell and not in another, and one can be missed if it's weakly localised, above all in a gap, or if it lies mostly on a displaced neighbour. Under 1,000 cm⁻¹ HSE06's values, which come from its forces, are now and then rough. ", "definitions": "A local mode here lies outside the perfect crystal's phonon bands (over 1% above their top, or in a gap and 2.5% clear of them), and has at least 30% of its kinetic energy on the light atoms and their neighbours. The defect's other atoms may have modes of their own, which are given apart, and only where they were calculated and lie over 2% above the bands. The point group is that of the atoms within about 3 Å of the defect, to 0.05 Å. Modes that it makes degenerate are given as one, at their mean, since the cell's shape and its k-points can split them, and can lower the point group too. Wavenumbers are harmonic unless they're called anharmonic, and are for each element's commonest isotope. Whether a mode shows in infrared absorption or Raman scattering isn't calculated. A light atom's force constants and own wavenumbers are with every other atom held, along its three principal axes, and aren't lines of a spectrum. Its quartiles are those of the wavenumbers among which its kinetic energy along that axis is shared once all atoms move. Inside the host's bands these are rough, since they rest mostly on the perfect crystal's force constants, and are no sharp lines. A small v is a vacancy.", "notes": ["In the search this charge was not stable in r²SCAN, so it may not occur in equilibrium."], "structure_in_r²SCAN": {"shape": "One N lies between the sites, with 2 O at 1.25 to 1.29 Å, 2 Hf at 2.48 to 2.71 Å and 1 Y at 3.07 Å. One Y lies on a 7-fold site of Hf, with 6 O at 2.10 to 2.32 Å and 1 N at 3.07 Å. A 3-fold site of O is empty, 2.24 Å from the N and 2.31 Å from the Y. Those two atoms are 3.07 Å apart. Of the host's other atoms, these have drawn apart: Hf–O from 2.14 to 2.88 Å.", "point_group": "C1", "atoms_Å": {"N#1": "0.000 0.000 0.000", "O#2": "0.342 0.905 -0.792", "O#3": "0.616 -1.090 -0.290", "Hf#4": "-1.481 0.220 1.982", "Hf#5": "2.386 -0.015 -1.274", "Y#6": "-0.996 2.801 -0.777"}, "largest_force_left_eV/Å": 0.01}, "electrons_in_r²SCAN": {"net_spin_μB": 0, "least_gap_within_one_spin_at_the_k_point_eV": 1.22, "energies_of_other_net_spins_above_it_unrelaxed_eV": {"2 μB": 1.73}}, "top_of_the_host's_phonon_bands_in_r²SCAN": "820 cm⁻¹, from the force constants of a perfect cell of 144 sites. Those lack the long-range field of the longest longitudinal optical waves, which may lie higher, or in a gap. Without that field a gap among the optical bands can also close, and a mode in it then isn't listed.", "local_modes": [{"r²SCAN_wavenumber_cm⁻¹": 1339, "degeneracy": 1, "lies": "63% above the host's phonon bands", "motion": "It mainly stretches O#2–N#1.", "shares_of_its_kinetic_energy": {"N#1": 0.56, "O#2": 0.42}, "moves_for_a_longest_of_1": {"N#1": "-0.43 -0.54 0.72", "O#2": "0.24 0.56 -0.52", "O#3": "0.10 -0.08 -0.08"}, "changes_of_bonds_with_those_moves": {"N#1–O#2": 1.77, "N#1–Hf#4": -0.79, "N#1–Hf#5": 0.72, "N#1–Y#6": 0.54}, "isotopes_in_r²SCAN": [{"change": "¹⁵N in place of ¹⁴N at N#1", "wavenumber_cm⁻¹": 1314, "shift_cm⁻¹": -25.2}, {"change": "¹⁸O in place of ¹⁶O at O#2", "wavenumber_cm⁻¹": 1308, "shift_cm⁻¹": -31.0}], "by_method_cm⁻¹": {"r²SCAN": 1339, "HSE06": 1475, "PBEsol": 1323, "RPBE": 1296}, "methods'_range_as_%_of_their_mean": 13.2}, {"r²SCAN_wavenumber_cm⁻¹": 1174, "degeneracy": 1, "lies": "43% above the host's phonon bands", "motion": "It mainly stretches O#3–N#1.", "shares_of_its_kinetic_energy": {"N#1": 0.62, "O#3": 0.35}, "moves_for_a_longest_of_1": {"N#1": "-0.53 0.82 0.23", "O#2": "0.06 -0.12 -0.01", "O#3": "0.37 -0.56 -0.20"}, "changes_of_bonds_with_those_moves": {"N#1–O#2": -0.37, "N#1–O#3": 1.69, "N#1–Hf#4": -0.57, "N#1–Hf#5": 0.58, "N#1–Y#6": -0.87}, "isotopes_in_r²SCAN": [{"change": "¹⁵N in place of ¹⁴N at N#1", "wavenumber_cm⁻¹": 1150, "shift_cm⁻¹": -24.6}, {"change": "¹⁸O in place of ¹⁶O at O#3", "wavenumber_cm⁻¹": 1152, "shift_cm⁻¹": -22.6}], "by_method_cm⁻¹": {"r²SCAN": 1174, "HSE06": 1325, "PBEsol": 1158, "RPBE": 1122}, "methods'_range_as_%_of_their_mean": 17.0}, {"r²SCAN_wavenumber_cm⁻¹": 903, "degeneracy": 1, "lies": "10% above the host's phonon bands", "shares_of_its_kinetic_energy": {"O#2": 0.44, "O#3": 0.42, "N#1": 0.13}, "moves_for_a_longest_of_1": {"N#1": "0.37 0.03 -0.44", "O#2": "-0.39 0.92 0.02", "O#3": "-0.06 -0.86 0.46"}, "changes_of_bonds_with_those_moves": {"N#1–O#2": 0.15, "N#1–O#3": 0.35, "N#1–Hf#4": 0.57, "N#1–Hf#5": -0.53}, "isotopes_in_r²SCAN": [{"change": "¹⁵N in place of ¹⁴N at N#1", "wavenumber_cm⁻¹": 899, "shift_cm⁻¹": -4.1}], "by_method_cm⁻¹": {"r²SCAN": 903, "HSE06": 935, "PBEsol": 877, "RPBE": 873}, "methods'_range_as_%_of_their_mean": 6.8}], "light_atoms_in_r²SCAN": [{"atom": "N#1", "neighbours_Å": {"O#2": 1.25, "O#3": 1.285, "Hf#4": 2.484, "Hf#5": 2.705, "Y#6": 3.073}, "principal_axes": [{"axis": "-0.46 -0.51 0.73", "force_constant_eV/Å²": 57.5, "own_wavenumber_cm⁻¹": 1056, "quartiles_cm⁻¹": [280, 1340, 1340]}, {"axis": "-0.55 0.81 0.22", "force_constant_eV/Å²": 47.5, "own_wavenumber_cm⁻¹": 961, "quartiles_cm⁻¹": [340, 1170, 1170]}, {"axis": "0.70 0.30 0.65", "force_constant_eV/Å²": 11.0, "own_wavenumber_cm⁻¹": 461, "quartiles_cm⁻¹": [320, 480, 550]}]}], "bonds_by_method_Å": {"mean from N#1 to O#2 and O#3": {"r²SCAN": 1.268, "HSE06": 1.246, "PBEsol": 1.274, "RPBE": 1.283}}, "host_crystal": {"primitive_cell_Å": ["5.1136 0.0000 -0.0068", "0.0000 5.1816 0.0000", "-0.8647 0.0000 5.2237"], "supercell_matrices": {"96 sites": [[0, 0, -2], [2, 0, 1], [-1, -2, 0]]}}, "run_times": ["r²SCAN relaxation, force constants and local modes, in VASP, in the small cell (96 atoms): 5,882 s on 16 vCPUs (AMD EPYC).", "HSE06 relaxation and displacements, in VASP, in the small cell (96 atoms): 7,936 s on 32 vCPUs (AMD EPYC).", "PBEsol relaxation and displacements, in VASP, in the small cell (96 atoms): 847 s on 16 vCPUs (AMD EPYC).", "RPBE relaxation and displacements, in VASP, in the small cell (96 atoms): 1,852 s on 16 vCPUs (Intel Xeon).", "r²SCAN single point at another spin, in VASP, in the small cell (96 atoms): 252 s on 32 vCPUs (AMD EPYC)."]}